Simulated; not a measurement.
{"material": "I-42m Cu₂ZnGeS₄(001) on Pna2₁ ZnGeN₂(010)", "family": "junctions of semiconductors and insulators", "design": {"substrate": "ZnGeN2", "film": "Cu2ZnGeS4", "fit": 1}, "method": "One abrupt interface between two stoichiometric slabs in vacuum, at 0 K, with the film strained to the substrate. Indices are on the axes of each space group's standard setting. Each crystal was relaxed beforehand in r²SCAN+rVV10 in VASP. The learned potential PET-MAD ranked its faces and endings, and with D3 chose the arrangement, and but for magnetic metals and some other magnets set the film's thinning and inner displacements and each slab's far face, which DFT holds as they are. r²SCAN+rVV10 in our DFT code (PAW, 480 eV, dipole correction) relaxed up to 6 Å on each side of the interface, and the same atoms of each slab alone, for up to three pairs of endings. The values are those of the pair with the highest work of separation less the cost of its two cuts, which is the potential's less what the bare slabs gain in DFT. Band edges are those of the unstrained bulk crystals in HSE06, plus any spin–orbit shift from r²SCAN in VASP, lined up by the atoms' potentials in each slab's middle, and followed to the interface along any field there.", "check_against_measurements": {"summary": "The valence offsets were compared with published measurements on 103 pairs, whatever face was measured, and the conduction offsets on 40, many of them derived from measured gaps. They were 0.91 and 0.93 eV off (root mean square). Half of the valence offsets were within 0.38 eV, but 19 missed by over 1 eV, and the worst by 3.9 eV. Sorted afterwards, those with a face that is said to be made neutral by a partly filled plane, or with a warning of a field, did no better than predicting no change, and those with a gap of over 6 eV were about 1.2 eV off. The work and the dipole are unchecked. About a fifth of the library was added after this comparison: most of its magnets, ordered alloys and semimetals, every crystal of over 24 atoms, and those with Pr, Nd or a noble gas.", "properties": {"valence offset": {"bar": "missed, with a mean error in a change of 0.92 eV, against a bar of 0.35 and 1.76 for predicting no change", "least_change_taken_as_resolved": "0.95 eV"}, "conduction offset": {"bar": "missed, with a mean error in a change of 0.70 eV, against a bar of 0.35 and 1.42 for predicting no change", "least_change_taken_as_resolved": "0.95 eV"}}}, "warnings": ["Nothing tests how far the two crystals would react in time, or whether this interface could be grown. Other faces, endings or oxygen contents can give very different values."], "caution": "Some of these results are doubtful; see the notes after them.", "substrate": {"formula": "ZnGeN2", "space_group": "Pna2_1", "lattice_lengths_A": [5.439, 6.42, 5.182], "face": "(010)", "cells_in_the_ending": 1, "outer_planes_before_relaxing": "ZnGeN₂, ZnGeN₂ at 1.7 Å", "on_the_relaxed_bare_face": "each element's outermost atom lies at a depth of 0.0 Å for N, 0.3 Å for Zn and 0.4 Å for Ge", "hse06_gap_eV": 3.26, "r2scan_rvv10_gap_without_spin_orbit_coupling_eV": 2.27, "spin_orbit_coupling_included": true, "bare_ionisation_energy_eV": 6.92, "bare_electron_affinity_eV": 3.66}, "film": {"formula": "Cu2ZnGeS4", "space_group": "I-42m", "lattice_lengths_A": [5.262, 5.262, 10.58], "face": "(001)", "cells_in_the_ending": 1, "outer_planes_before_relaxing": "Cu, S₂ at 1.3 Å, ZnGe at 2.6 Å (the cut goes through a plane of Cu₂, and leaves it partly filled, with Cu)", "on_the_relaxed_bare_face": "each element's outermost atom lies at a depth of 0.0 Å for Cu, 0.3 Å for S, 1.6 Å for Zn and 1.7 Å for Ge", "note": "The lattice lengths are the unstrained crystal's, and the bare levels the strained film's.", "hse06_gap_eV": 1.66, "r2scan_rvv10_gap_without_spin_orbit_coupling_eV": 0.8, "spin_orbit_coupling_included": true, "bare_ionisation_energy_eV": 5.41, "bare_electron_affinity_eV": 3.75}, "fit": "1 cell of Cu₂ZnGeS₄(001) on 1 of ZnGeN₂(010), with [100] along [001], in 28.2 Å² and 88 atoms; the film is strained by +3.4% and −1.5% in the plane and −1.1% along its normal", "values": {"valence_offset_eV": 0.71, "conduction_offset_eV": -0.89, "work_of_separation_J_per_m2": 1.3, "shortest_distance_across_A": 1.9, "interface_dipole_eV": -0.8, "alignment": "straddling (type I), with the lower conduction edge in Cu₂ZnGeS₄ and the higher valence edge in Cu₂ZnGeS₄"}, "standard_errors": {"work_of_separation_J_per_m2": 0.03, "valence_offset_eV": 0.15, "conduction_offset_eV": 0.15, "interface_dipole_eV": 0.13, "shortest_distance_across_A": 0.01}, "definitions": {"valence_offset_eV": "The film's valence edge less the substrate's.", "conduction_offset_eV": "The film's conduction edge less the substrate's.", "work_of_separation_J_per_m2": "The energy to part the interface into two relaxed slabs, with the film still strained.", "shortest_distance_across_A": "The shortest distance between an atom of the substrate and one of the film.", "interface_dipole_eV": "How far joining raises the film's levels against the substrate's, from where a common vacuum level puts them.", "standard_errors": "Rough allowances for tied endings, a field in a slab, charge in r²SCAN's bands or a semimetal's gap on the k-mesh. They aren't statistical, and leave out the method's own error."}, "search": ["the learned potential PET-MAD, with D3's dispersion, relaxed 32 placings of 2 pairs of endings, and has a work of separation of 1.32 J/m² for this one", "ZnGeN₂ ends, before relaxing and in one cell of its face, in ZnGeN₂, ZnGeN₂ at 1.7 Å", "Cu₂ZnGeS₄ ends, before relaxing and in one cell of its face, in Cu, S₂ at 1.3 Å, ZnGe at 2.6 Å (the cut goes through a plane of Cu₂, and leaves it partly filled, with Cu)"], "other_endings": ["in the same DFT with ZnGeN₂ ending in another arrangement of the same planes, which ranks 0.00 J/m² behind: valence offset +1.01 eV, conduction offset −0.59 eV, dipole −0.54 eV and work of separation 1.25 J/m², with a bare ionisation energy of 6.96 eV for ZnGeN₂ and Cu–N nearest across (its joined cell's furthest atom, of Cu, moved 0.80 Å)", "another pair of endings ties with the first, in this ranking or in the potential's alone, so its values could have come first"], "bonding": "shortest distance across 1.90 Å (Cu–N, the film's atom first); contacts within 1.17 times their covalent radii and 0.7 Å of both atoms' shortest: Cu–N 3.5 per nm² at 1.90 Å, S–Ge 3.5 per nm² at 2.48 Å, S–Zn 3.5 per nm² at 2.61 Å", "structure": {"cell_A": [[5.182, 0.0, 0.0], [0.0, 5.439, 0.0], [0.0, 0.0, 57.6]], "symbols": "N Zn Ge N N Ge Zn N N Zn Ge N N Ge Zn N N Zn Ge N N Ge Zn N N Zn Ge N N Ge Zn N N Zn Ge N N Ge Zn N N Zn Ge N N Ge Zn N Cu S S Zn Ge S S Cu Cu S S Zn Ge S S Cu Cu S S Zn Ge S S Cu Cu S S Zn Ge S S Cu Cu S S Zn Ge S S Cu", "substrate_atoms": 48, "positions_from_the_learned_potential_A": [[0.71, 3.04, 6.87], [5.07, 4.74, 7.19], [2.37, 3.3, 7.28], [3.16, 4.91, 7.13], [3.17, 2.18, 8.5], [2.58, 0.43, 8.6], [5.18, 2.22, 8.55], [0.72, 0.35, 8.71], [3.31, 5.09, 10.13], [2.59, 3.19, 10.26], [5.18, 5.02, 10.24], [0.55, 3.24, 10.31], [0.56, 0.53, 11.73], [5.18, 2.3, 11.83], [2.6, 0.45, 11.83], [3.32, 2.36, 11.92], [0.73, 3.08, 13.34], [0.0, 4.99, 13.43], [2.59, 3.14, 13.43], [3.15, 4.91, 13.53], [3.15, 2.19, 14.94], [2.59, 0.42, 15.04], [0.0, 2.27, 15.04], [0.73, 0.36, 15.13], [3.32, 5.08, 16.55], [2.6, 3.17, 16.64], [5.18, 5.02, 16.64], [0.56, 3.25, 16.74], [0.56, 0.53, 18.15], [5.18, 2.3, 18.25], [2.6, 0.45, 18.25], [3.32, 2.36, 18.34], [0.73, 3.08, 19.76], [0.0, 4.98, 19.84], [2.59, 3.14, 19.85], [3.15, 4.91, 19.94], [3.15, 2.19, 21.35], [2.59, 0.42, 21.43], [0.0, 2.26, 21.46], [0.73, 0.35, 21.53], [3.32, 5.09, 22.94], [2.58, 3.2, 23.04], [0.0, 5.03, 23.07], [0.57, 3.26, 23.2], [0.58, 0.53, 24.53], [5.07, 2.2, 24.57], [2.51, 0.59, 24.52], [3.28, 2.37, 24.71], [2.02, 4.05, 50.73], [3.53, 2.63, 50.45], [0.52, 0.06, 50.45], [2.02, 1.34, 49.12], [4.61, 4.06, 49.08], [0.71, 2.76, 47.74], [3.35, 5.37, 47.74], [4.62, 1.35, 46.49], [2.03, 4.07, 46.43], [0.76, 0.03, 45.18], [3.28, 2.65, 45.18], [4.61, 4.06, 43.84], [2.02, 1.34, 43.84], [3.28, 0.03, 42.51], [0.77, 2.66, 42.51], [2.03, 4.06, 41.23], [4.62, 1.35, 41.21], [3.35, 2.75, 39.94], [0.69, 5.37, 39.94], [2.02, 1.34, 38.61], [4.61, 4.06, 38.61], [0.69, 2.75, 37.27], [3.36, 5.38, 37.27], [4.62, 1.34, 36.0], [2.03, 4.07, 35.98], [0.76, 0.03, 34.71], [3.28, 2.65, 34.71], [4.61, 4.06, 33.37], [2.02, 1.34, 33.37], [3.28, 0.03, 32.04], [0.77, 2.66, 32.04], [2.05, 4.05, 30.78], [4.61, 1.35, 30.74], [3.35, 2.74, 29.45], [0.69, 5.36, 29.5], [1.96, 1.32, 28.14], [4.6, 4.08, 28.14], [0.79, 2.87, 26.77], [3.46, 0.08, 26.88], [2.74, 3.69, 25.94]], "relaxed_positions_A": [[0.71, 3.04, 6.87], [5.07, 4.74, 7.19], [2.37, 3.3, 7.28], [3.16, 4.91, 7.13], [3.17, 2.18, 8.5], [2.58, 0.43, 8.6], [5.18, 2.22, 8.55], [0.72, 0.35, 8.71], [3.31, 5.09, 10.13], [2.59, 3.19, 10.26], [5.18, 5.02, 10.24], [0.55, 3.24, 10.31], [0.56, 0.53, 11.73], [5.18, 2.3, 11.83], [2.6, 0.45, 11.83], [3.32, 2.36, 11.92], [0.73, 3.08, 13.34], [0.0, 4.99, 13.43], [2.59, 3.14, 13.43], [3.15, 4.91, 13.53], [3.15, 2.19, 14.94], [2.59, 0.42, 15.04], [0.0, 2.27, 15.04], [0.73, 0.36, 15.13], [3.32, 5.08, 16.55], [2.6, 3.17, 16.64], [5.18, 5.02, 16.64], [0.56, 3.25, 16.74], [0.56, 0.53, 18.15], [5.18, 2.3, 18.25], [2.6, 0.45, 18.25], [3.32, 2.36, 18.34], [0.73, 3.08, 19.76], [0.0, 4.98, 19.84], [2.59, 3.14, 19.85], [3.16, 4.91, 19.94], [3.16, 2.2, 21.35], [2.59, 0.43, 21.43], [0.01, 2.26, 21.47], [0.73, 0.35, 21.53], [3.33, 5.09, 22.94], [2.59, 3.2, 23.05], [0.01, 5.04, 23.08], [0.57, 3.27, 23.21], [0.59, 0.55, 24.53], [5.08, 2.22, 24.59], [2.53, 0.6, 24.52], [3.29, 2.38, 24.73], [2.01, 4.03, 50.77], [3.52, 2.6, 50.49], [0.51, 0.03, 50.49], [2.01, 1.32, 49.16], [4.6, 4.04, 49.12], [0.7, 2.73, 47.78], [3.34, 5.34, 47.78], [4.61, 1.32, 46.53], [2.02, 4.04, 46.47], [0.75, 0.0, 45.22], [3.27, 2.63, 45.22], [4.6, 4.04, 43.88], [2.01, 1.32, 43.88], [3.27, 0.01, 42.55], [0.76, 2.63, 42.55], [2.02, 4.04, 41.27], [4.61, 1.32, 41.25], [3.34, 2.72, 39.98], [0.68, 5.34, 39.98], [2.01, 1.32, 38.65], [4.6, 4.04, 38.65], [0.68, 2.73, 37.31], [3.35, 5.35, 37.31], [4.61, 1.32, 36.04], [2.02, 4.04, 36.02], [0.75, 0.0, 34.75], [3.27, 2.63, 34.75], [4.6, 4.04, 33.41], [2.01, 1.32, 33.41], [3.27, 0.01, 32.08], [0.76, 2.63, 32.08], [2.03, 4.03, 30.81], [4.61, 1.33, 30.78], [3.33, 2.71, 29.51], [0.67, 5.33, 29.53], [1.96, 1.28, 28.17], [4.56, 4.06, 28.17], [0.78, 2.85, 26.82], [3.48, 0.09, 26.9], [2.69, 3.71, 25.94]], "largest_force_eV_per_A": 0.012}, "notes_on_the_results": {"known_limit": "Our DFT code often warns that a k-mesh, which is shifted off Γ, lacks the crystal's symmetry. For 107 bulk crystals with that warning, the HSE06 gaps were within 0.1 eV of VASP's. Its effect on the slabs is untested. ", "warnings": ["Cu₂ZnGeS₄'s bare levels, and so the dipole, are those of its partly filled plane, and may be far from a real surface's. So may the line-up, where the crystals hardly bond."]}, "run_times": ["structure search with the learned potential PET-MAD and D3 (88 atoms): 148 s on 16 vCPUs (Intel Xeon).", "r²SCAN+rVV10 potentials and edges of a bulk crystal in our DFT code, 2 runs (8 to 16 atoms): 7 to 10 s each on 16 vCPUs (AMD EPYC).", "HSE06 band edges of a bulk crystal in our DFT code, 2 runs (8 to 16 atoms): 16 to 18 s each on 16 vCPUs (AMD EPYC).", "r²SCAN+rVV10 relaxation of a slab in our DFT code, 5 runs (40 to 88 atoms): 46 to 248 s each on 16 vCPUs (AMD EPYC).", "r²SCAN+rVV10 single point of a slab in our DFT code, 5 runs (40 to 88 atoms): 21 to 118 s each on 16 vCPUs (AMD EPYC, Intel Xeon)."]}